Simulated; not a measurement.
{"property": "nucleation of a metal on a surface: a small cluster", "metal": "Ir", "atoms": 3, "substrate": "bare InP(110)", "series": ["Ir clusters on bare InP(110), by the number of atoms", "Clusters of 3 atoms on bare InP(110), by the metal", "Clusters of 3 Ir atoms, by the substrate"], "slab": "The slab was cut from the bulk crystal, with 5 atomic layers and a bare, relaxed back. The lowest 2 are held. Its cell has 60 atoms.", "method": "Plane-wave PAW DFT, with a dipole correction, a 2×2 k-mesh shifted off Γ and 0.03 eV of Gaussian smearing, from which the energies are extrapolated to none. r²SCAN+rVV10 (cutoff 570 eV) chose the structures. PBEsol (420 eV) and rev-vdW-DF2 (420 eV) relaxed those again wherever they give a value, with no wider search. All are on r²SCAN+rVV10's lattice. In the DFT code each final energy had a search for lower electronic states with collinear spins, which doesn't try every magnetic order. There is no spin–orbit, zero-point or thermal term, and no vibrations were calculated. The free atom is in each method's lowest state, which needn't be the real atom's.", "search": "The learned potentials PET-MAD-S v1.6.0 and PET-OMat-S v1.0.0 (with D3) and a third one relaxed 594 random, grown and altered starts, some of them as deep as the lone adatom, and any that split or came within 4.3 Å of its periodic image was dropped. r²SCAN+rVV10 at 450 eV on a 1×1 k-mesh shifted off Γ began to relax 17 of their low structures, and went on with 8, of which 3 had the full settings. A potential also chose some of the relaxations' steps, but every structure here ends on DFT's own forces (at most 0.06 eV/Å, or 0.08 in the other relaxed methods). The lone adatom was relaxed from a structure that another search had found.", "definitions": "On the learned potentials most of this metal's clusters break bonds of this surface, so flat and heaped ones aren't compared. The energies are of the lowest structure that was met by relaxing clusters onto the surface, and include any reaction, so the binding against free atoms is only a lower bound. A positive binding is a gain.", "known_errors": "This method missed our own marks against measurements. In r²SCAN+rVV10, dimers' binding on metals had a median error of 47% (0.09 eV; always guessing the measured median gives 34%), too strong in 6 of 14, with the right sign in 10 of 11 changes over 0.1 eV. Lone atoms' binding, nearly all on metals, had a median error of 26% (0.53 eV; always guessing the measured median gives 15%), too strong in 21 of 26, with the right sign in 48 of 62 changes over 0.1 eV. Whether the flat cluster of six is the lower gave the observed wetting in 50 of 59 pairs, and wrongly said 'wets' in 9 and 'does not wet' in 0, while guessing that metals alone are wetted gets 50. No nitride, silica or passivated face was among these. A search of twice the effort from another seed, on 5 random pairs of this sort, ended over 0.1 eV lower for 3 of 10 structures and as much higher for 1 (by at most 0.6 eV, or 4% of that one's binding against free atoms).", "doubts": ["Some of these results are doubtful; see the notes after them."], "energies_eV": {"binding per atom, against lone adatoms": {"r²SCAN+rVV10": 0.63, "PBEsol": 0.61, "rev-vdW-DF2": 0.43}, "energy per atom over the bulk metal": {"r²SCAN+rVV10": 0.61, "PBEsol": 0.47, "rev-vdW-DF2": 0.43}, "binding per atom, against free atoms": {"r²SCAN+rVV10": 6.97, "PBEsol": 7.9, "rev-vdW-DF2": 7.28}}, "agreement_on_the_sign": {"binding per atom, against lone adatoms": "all 3 methods agree"}, "structures_in_r²SCAN+rVV10": {"surface_cell_ang": [[12.49, 0.0], [0.0, 11.77]], "lowest": {"shape": "planar", "distances_between_neighbours_ang": [2.77, 2.77], "each_atom's_nearest_in_the_slab_ang": ["P 2.23, P 2.26, P 2.27", "P 2.29, P 2.29, P 2.36, In 2.53", "P 2.23, P 2.26, P 2.27"], "heights_over_the_clean_slab's_highest_atom_but_H_ang": [-0.53, -1.47, -0.52], "slab_bonds_parted": {"In–P": 4}, "largest_move_of_a_slab_atom_but_H_ang": 2.8, "bader_charge_e": -1.33, "atoms'_Hirshfeld_moments_muB": [0.2, 0.0, 0.2], "moment_of_the_cell_muB": 1.0, "highest_filled_and_lowest_empty_level_on_the_mesh_from_the_vacuum_eV": [-4.81, -4.41], "binding_within_the_cluster_lifted_off_and_frozen_eV": 5.0, "binding_of_that_frozen_cluster_to_the_slab_eV": 15.89, "distance_to_its_periodic_image_ang": 8.1, "atoms_from_its_middle_ang": ["Ir 2.17 0.48 0.31", "Ir 0.00 -0.96 -0.63", "Ir -2.17 0.48 0.32"], "nearest_slab_atoms_ang": ["P 4.08 1.54 0.77", "P -4.07 1.55 0.78", "P 2.18 -1.07 -1.34", "P -2.18 -1.06 -1.33", "P 0.00 1.14 0.45", "In 0.00 -3.36 -1.43", "In 1.61 -1.63 1.93", "In -1.55 -1.62 1.92"]}}, "lone_adatom": {"binding_against_the_free_atom_eV": {"r²SCAN+rVV10": 6.34, "PBEsol": 7.3, "rev-vdW-DF2": 6.85}, "in_r²SCAN+rVV10": {"each_atom's_nearest_in_the_slab_ang": ["P 2.23, P 2.25, P 2.25"], "heights_over_the_clean_slab's_highest_atom_but_H_ang": [-0.6], "slab_bonds_parted": {"In–P": 3}, "largest_move_of_a_slab_atom_but_H_ang": 2.96, "bader_charge_e": -0.44, "atoms'_Hirshfeld_moments_muB": [0.3], "moment_of_the_cell_muB": 1.0, "highest_filled_and_lowest_empty_level_on_the_mesh_from_the_vacuum_eV": [-4.71, -4.25]}}, "free_atom's_unpaired_electrons": {"r²SCAN+rVV10": 3.0, "PBEsol": 3.0, "rev-vdW-DF2": 3.0, "HSE06+D3(BJ)": 3.0}, "bulk_metal_cohesive_energy_eV": {"r²SCAN+rVV10": 7.58, "PBEsol": 8.38, "rev-vdW-DF2": 7.71}, "clean_slab_in_r²SCAN+rVV10": {"band_edges_from_the_vacuum_on_a_2x2_mesh_through_Gamma_eV": [-5.41, -4.07]}, "other_runs": "Those of the lone adatom, the clean slab and the other references are in this pair's record of two atoms, and each smaller cluster's in its own.", "notes_on_the_results": {"doubts": ["An atom of the lowest cluster of 2 lies 1.3 Å below the slab's highest atom but H, and so in the surface or a hollow of it.", "An atom of the lowest cluster lies 1.5 Å below the slab's highest atom but H, and so in the surface or a hollow of it.", "On the learned potentials, bonds of the slab parted under 84% of the clusters of four that were let down on it. Such structures are many, so a lower one may well have been missed, for the lone adatom too."]}, "run_times": ["relaxations with a learned potential, and not DFT, 2 runs (63 atoms): 11 to 30 s each on one shared H100.", "search for a cluster's structures on the learned potential PET-MAD-S v1.6.0 (63 atoms): 937 s on 8 vCPUs (AMD EPYC).", "search for a cluster's structures on the learned potential PET-OMat-S v1.0.0 (63 atoms): 725 s on 8 vCPUs (AMD EPYC).", "r²SCAN+rVV10 points of a first look at a cluster, in the DFT code, 4 runs (63 atoms): 118 to 136 s each on 8 vCPUs (AMD EPYC).", "r²SCAN+rVV10 points of a first look at a cluster (first steps chosen on PET-MAD-S v1.6.0, corrected to them), in the DFT code (63 atoms): 323 s on 8 vCPUs (Intel Xeon).", "r²SCAN+rVV10 points of a first look at a cluster (first steps chosen on PET-OMat-S v1.0.0, corrected to them), in the DFT code, 4 runs (63 atoms): 123 to 279 s each on 8 vCPUs (AMD EPYC, Intel Xeon).", "r²SCAN+rVV10 points that relax a cluster (first steps chosen on PET-OMat-S v1.0.0, corrected to them), in the DFT code, 3 runs (63 atoms): 75 to 403 s each on 8 vCPUs (Intel Xeon).", "r²SCAN+rVV10 points that relax a cluster (first steps chosen on PET-MAD-S v1.6.0, corrected to them), in the DFT code (63 atoms): 124 s on 8 vCPUs (Intel Xeon).", "r²SCAN+rVV10 points that relax a cluster, with the search for lower states (first steps chosen on PET-OMat-S v1.0.0, corrected to them), in the DFT code (63 atoms): 531 s on 16 vCPUs (AMD EPYC).", "r²SCAN+rVV10 points that relax a cluster, with the search for lower states (first steps chosen on PET-MAD-S v1.6.0, corrected to them), in the DFT code (63 atoms): 432 s on 16 vCPUs (AMD EPYC).", "search for a cluster's structures at the lone adatom's depth, on the learned potential PET-MAD-S v1.6.0, 2 runs (63 atoms): 133 to 180 s each on 16 vCPUs (AMD EPYC, Intel Xeon).", "search for a cluster's structures at the lone adatom's depth, on the learned potential PET-OMat-S v1.0.0, 2 runs (63 atoms): 104 to 128 s each on 16 vCPUs (AMD EPYC, Intel Xeon).", "r²SCAN+rVV10 points of a first look at a cluster (first steps chosen on PET-MAD-S v1.6.0, corrected to them), in the DFT code, 4 runs (63 atoms): 20 to 27 s each on one H100.", "r²SCAN+rVV10 points of a first look at a cluster (first steps chosen on PET-OMat-S v1.0.0, corrected to them), in the DFT code, 4 runs (63 atoms): 20 to 27 s each on one H100.", "r²SCAN+rVV10 points that relax a cluster (first steps chosen on PET-MAD-S v1.6.0, corrected to them), in the DFT code, 4 runs (63 atoms): 16 to 32 s each on one H100.", "r²SCAN+rVV10 points that relax a cluster, with the search for lower states (first steps chosen on PET-MAD-S v1.6.0, corrected to them), in the DFT code (63 atoms): 60 s on one H100.", "PBEsol points that relax a cluster, with the search for lower states (first steps chosen on PET-MAD-S v1.6.0, corrected to them), in the DFT code (63 atoms): 31 s on one H100.", "rev-vdW-DF2 points that relax a cluster, with the search for lower states (first steps chosen on PET-MAD-S v1.6.0, corrected to them), in the DFT code (63 atoms): 39 s on one H100.", "r²SCAN+rVV10 single points of a cluster lifted off its slab, with the search for lower states, in the DFT code (3 atoms): 17 s on one H100."]}